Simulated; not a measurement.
{"material": "Ia-3 In₂O₃(100) on Fd-3m ZnAl₂S₄(100)", "family": "junctions of semiconductors and insulators", "design": {"substrate": "ZnAl2S4", "film": "In2O3", "fit": 1}, "method": "One abrupt interface between two stoichiometric slabs in vacuum, at 0 K, with the film strained to the substrate. Indices are on the axes of each space group's standard setting. Each crystal was relaxed beforehand in r²SCAN+rVV10 in VASP. The learned potential PET-MAD ranked its faces and endings, and with D3 chose the arrangement, and but for magnetic metals and some other magnets set the film's thinning and inner displacements and each slab's far face, which DFT holds as they are. r²SCAN+rVV10 in our DFT code (PAW, 480 eV, dipole correction) relaxed up to 6 Å on each side of the interface, and the same atoms of each slab alone, for up to three pairs of endings. The values are those of the pair with the highest work of separation less the cost of its two cuts, which is the potential's less what the bare slabs gain in DFT. A further search with PET-MAD and D3 then tried ZnAl₂S₄(100) ending in a chessboard of its tetrahedral cations, which needs a doubled cell. Its best pair of endings was relaxed in the same way, with its next if that was within 0.5 J/m², unless the potential put them over 1.5 J/m² behind the first search's best. They're ranked against single points of the first search's leading pair on that build, whose relaxed bare film they use where they share it. In that ranking the cuts' costs are from the bare slabs' DFT energies, with the potential's allowance for one face of a slab having relaxed more than the other. Any lead of under 0.4 J/m² then counts as a tie. Band edges are those of the unstrained bulk crystals in HSE06, plus any spin–orbit shift, lined up by the atoms' potentials in each slab's middle, and followed to the interface along any field there. The spin–orbit shifts of ZnAl₂S₄ and In₂O₃ are from r²SCAN in VASP.", "check_against_measurements": {"summary": "The valence offsets were compared with published measurements on 103 pairs, whatever face was measured, and the conduction offsets on 40, many of them derived from measured gaps. They were 0.91 and 0.93 eV off (root mean square). Half of the valence offsets were within 0.38 eV, but 19 missed by over 1 eV, and the worst by 3.9 eV. Sorted afterwards, those with a face that is said to be made neutral by a partly filled plane, or with a warning of a field, did no better than predicting no change, and those with a gap of over 6 eV were about 1.2 eV off. The work and the dipole are unchecked. About a fifth of the library was added after this comparison: most of its magnets, ordered alloys and semimetals, every crystal of over 24 atoms, and those with Pr, Nd or a noble gas.", "properties": {"valence offset": {"bar": "missed, with a mean error in a change of 0.92 eV, against a bar of 0.35 and 1.76 for predicting no change", "least_change_taken_as_resolved": "0.95 eV"}, "conduction offset": {"bar": "missed, with a mean error in a change of 0.70 eV, against a bar of 0.35 and 1.42 for predicting no change", "least_change_taken_as_resolved": "0.95 eV"}}}, "known_limit": "Our DFT code often warns that a k-mesh, which is shifted off Γ, lacks the crystal's symmetry. For 107 bulk crystals with that warning, the HSE06 gaps were within 0.1 eV of VASP's. Its effect on the slabs is untested.", "warnings": ["Only those faces of In₂O₃ that have small cells were tried, so it may have one of lower energy.", "Nothing tests how far the two crystals would react in time, or whether this interface could be grown. Other faces, endings or oxygen contents can give very different values."], "caution": "Some of these results are doubtful; see the notes after them.", "substrate": {"formula": "ZnAl2S4", "space_group": "Fd-3m", "lattice_lengths_A": [9.982, 9.982, 9.982], "face": "(100)", "cells_in_the_ending": 1, "outer_planes_before_relaxing": "AlS₂, Zn at 1.3 Å, Al₂S₄ at 2.6 Å (the cut goes through a plane of Al₂S₄, and leaves it partly filled, with AlS₂)", "on_the_relaxed_bare_face": "each element's outermost atom lies at a depth of 0.0 Å for S, 0.9 Å for Al and 1.8 Å for Zn", "hse06_gap_eV": 3.41, "r2scan_rvv10_gap_without_spin_orbit_coupling_eV": 2.87, "spin_orbit_coupling_included": true, "bare_ionisation_energy_eV": null, "bare_electron_affinity_eV": null}, "film": {"formula": "In2O3", "space_group": "Ia-3", "lattice_lengths_A": [10.15, 10.15, 10.15], "face": "(100)", "cells_in_the_ending": 1, "outer_planes_before_relaxing": "O₂, In₂ at 1.2 Å, In₂ at 1.5 Å, O₆ at 2.3 Å (the cut goes through a plane of O₈, and leaves it partly filled, with O₂)", "on_the_relaxed_bare_face": "each element's outermost atom lies at a depth of 0.0 Å for O and 1.2 Å for In", "note": "The lattice lengths are the unstrained crystal's, and the bare levels the strained film's.", "hse06_gap_eV": 2.6, "r2scan_rvv10_gap_without_spin_orbit_coupling_eV": 1.61, "spin_orbit_coupling_included": true, "bare_ionisation_energy_eV": null, "bare_electron_affinity_eV": null}, "fit": "1 cell of In₂O₃(100) on 2 of ZnAl₂S₄(100), with [010] along [001], in 99.6 Å² and 272 atoms; the film is strained by −1.7% and −1.7% in the plane and +1.7% along its normal", "values": {"valence_offset_eV": -1.47, "conduction_offset_eV": -2.28, "work_of_separation_J_per_m2": null, "shortest_distance_across_A": 1.8, "interface_dipole_eV": null, "alignment": "staggered (type II), with the lower conduction edge in In₂O₃ and the higher valence edge in ZnAl₂S₄"}, "standard_errors": {"work_of_separation_J_per_m2": null, "valence_offset_eV": 0.46, "conduction_offset_eV": 0.46, "interface_dipole_eV": null, "shortest_distance_across_A": 0.06}, "definitions": {"valence_offset_eV": "The film's valence edge less the substrate's.", "conduction_offset_eV": "The film's conduction edge less the substrate's.", "work_of_separation_J_per_m2": "The energy to part the interface into two relaxed slabs, with the film still strained.", "shortest_distance_across_A": "The shortest distance between an atom of the substrate and one of the film.", "interface_dipole_eV": "How far joining raises the film's levels against the substrate's, from where a common vacuum level puts them.", "standard_errors": "Rough allowances for tied endings, a field in a slab, charge in r²SCAN's bands or a semimetal's gap on the k-mesh. They aren't statistical, and leave out the method's own error."}, "search": ["ZnAl₂S₄ ends, before relaxing and in one cell of its face, in AlS₂, Zn at 1.3 Å, Al₂S₄ at 2.6 Å (the cut goes through a plane of Al₂S₄, and leaves it partly filled, with AlS₂)", "In₂O₃ ends, before relaxing and in one cell of its face, in O₂, In₂ at 1.2 Å, In₂ at 1.5 Å, O₆ at 2.3 Å (the cut goes through a plane of O₈, and leaves it partly filled, with O₂)"], "other_endings": null, "bonding": "shortest distance across 1.80 Å (O–Al, the film's atom first); contacts within 1.17 times their covalent radii and 0.7 Å of both atoms' shortest: O–Al 5.0 per nm² at 1.80–1.88 Å, O–Zn 1.0 per nm² at 2.08 Å, In–S 6.0 per nm² at 2.54–2.71 Å", "structure": {"cell_A": [[7.058, 7.058, 0.0], [-7.058, 7.058, 0.0], [0.0, 0.0, 57.6]], "symbols": "S Al S Zn S S Al Al S S Zn S S Al Al S S Zn S S Al Al S S Zn S S Al Al S S Zn S S Al Al S S Zn S S Al Al S S Zn S S Al Al S S Zn S Al S S Al S Zn S S Al Al S S Zn S S Al Al S S Zn S S Al Al S S Zn S S Al Al S S Zn S S Al Al S S Zn S S Al Al S S Zn S S Al Al S S Zn S Al S O O In In In In O O O O O O O O O O In In In In In In In In O O O O O O O O O O O O In In In In In In In In O O O O O O O O O O O O In In In In In In In In O O O O O O O O O O O O In In In In In In In In O O O O O O O O O O O O In In In In In In In In O O O O O O O O O O O O In In In In In In In In O O O O O O O O O O O O In In In In In In In In O O O O O O O O O O In In In In O O", "substrate_atoms": 112, "positions_from_the_learned_potential_A": [[-0.55, 1.68, 7.26], [5.41, 7.12, 8.14], [4.13, 5.44, 7.7], [-0.07, 2.8, 9.12], [1.98, 7.12, 9.96], [5.21, 7.16, 10.39], [-3.62, 8.8, 10.55], [3.59, 5.37, 9.96], [-1.95, 10.53, 10.35], [1.87, 3.52, 10.21], [-6.78, 7.11, 11.49], [3.5, 5.2, 12.57], [-3.57, 9.02, 12.81], [1.73, 3.62, 12.73], [-1.79, 10.65, 12.73], [0.01, 9.0, 12.83], [-0.0, 12.27, 12.82], [3.53, 7.06, 13.99], [-1.63, 10.59, 15.14], [1.63, 3.53, 15.14], [-0.0, 5.29, 15.23], [0.0, 1.76, 15.23], [1.63, 7.06, 15.33], [5.42, 7.06, 15.33], [3.53, 3.53, 16.48], [-0.0, 8.69, 17.64], [-0.0, 12.48, 17.64], [5.29, 7.06, 17.73], [1.76, 7.06, 17.73], [3.53, 5.42, 17.82], [-3.53, 8.69, 17.82], [-0.0, 10.59, 18.98], [1.89, 7.06, 20.13], [5.16, 7.06, 20.13], [-3.53, 8.82, 20.23], [3.53, 5.29, 20.23], [-1.89, 10.59, 20.32], [1.89, 3.53, 20.32], [-0.0, 7.06, 21.47], [3.55, 5.18, 22.67], [-3.53, 8.95, 22.63], [1.78, 3.58, 22.71], [-1.75, 10.55, 22.73], [-0.01, 1.94, 22.65], [0.02, 5.2, 22.83], [3.62, 7.1, 24.08], [-1.66, 10.55, 25.21], [1.58, 3.45, 25.07], [0.04, 5.47, 25.27], [0.02, 1.61, 24.9], [1.69, 7.14, 25.4], [5.49, 7.12, 25.44], [-3.59, 9.64, 25.93], [0.41, 5.43, 27.63], [1.34, 7.74, 28.02], [-3.96, 8.61, 27.86], [-0.55, 8.74, 7.26], [-1.65, 7.12, 8.14], [-2.92, 5.44, 7.7], [-0.07, 9.86, 9.12], [-5.08, 7.12, 9.96], [-1.85, 7.16, 10.39], [3.44, 8.8, 10.55], [-3.47, 5.37, 9.96], [-1.95, 3.47, 10.35], [1.87, 10.58, 10.21], [0.28, 7.11, 11.49], [-3.56, 5.2, 12.57], [3.48, 9.02, 12.81], [1.73, 10.67, 12.73], [-1.79, 3.6, 12.73], [0.01, 1.94, 12.83], [-0.0, 5.22, 12.82], [-3.53, 7.06, 13.99], [-1.63, 3.53, 15.14], [1.63, 10.59, 15.14], [-0.0, 12.35, 15.23], [-0.0, 8.82, 15.23], [-5.42, 7.06, 15.33], [-1.63, 7.06, 15.33], [3.53, 10.59, 16.48], [-0.0, 1.63, 17.64], [-0.0, 5.42, 17.64], [-1.76, 7.06, 17.73], [-5.29, 7.06, 17.73], [-3.53, 5.42, 17.82], [3.53, 8.69, 17.82], [-0.0, 3.53, 18.98], [-5.16, 7.06, 20.13], [-1.89, 7.06, 20.13], [3.53, 8.82, 20.23], [-3.53, 5.29, 20.23], [-1.89, 3.53, 20.32], [1.89, 10.59, 20.32], [-0.0, 14.12, 21.47], [-3.55, 5.17, 22.63], [3.54, 8.97, 22.64], [1.7, 10.54, 22.7], [-1.78, 3.59, 22.73], [-0.03, 8.92, 22.84], [-0.04, 12.23, 22.8], [-3.4, 7.02, 24.0], [-1.51, 3.56, 25.16], [1.54, 10.62, 25.03], [0.02, 12.47, 25.24], [-0.03, 8.8, 25.52], [-5.38, 7.05, 25.31], [-1.64, 7.07, 25.47], [-3.56, 3.59, 26.12], [0.21, 12.29, 27.61], [-4.74, 6.41, 28.06], [3.45, 8.91, 27.64], [0.04, 0.06, 50.34], [3.77, 7.08, 50.34], [2.27, 6.74, 49.12], [-5.53, 7.47, 49.11], [-1.62, 7.1, 48.56], [5.43, 7.1, 49.06], [-3.68, 6.69, 48.39], [-1.68, 12.16, 48.03], [-1.57, 2.05, 48.03], [0.43, 7.52, 48.39], [1.89, 2.12, 48.0], [1.91, 5.02, 48.01], [3.56, 7.18, 47.49], [-1.79, 8.87, 47.54], [-6.81, 7.02, 47.48], [-1.46, 5.34, 47.54], [0.12, 1.94, 46.75], [3.69, 5.2, 46.76], [0.08, 8.8, 46.6], [-3.33, 5.4, 46.6], [0.44, 5.49, 46.65], [-0.23, 12.33, 46.57], [-3.69, 8.71, 46.65], [4.03, 8.93, 46.57], [-3.3, 10.46, 45.6], [2.04, 8.83, 45.7], [0.05, 3.74, 45.6], [-5.29, 5.37, 45.7], [-0.18, 7.14, 45.32], [-3.08, 7.06, 45.32], [-1.46, 1.48, 45.2], [5.27, 5.66, 45.2], [-3.13, 3.71, 45.36], [2.1, 5.56, 45.2], [-5.35, 8.63, 45.19], [-0.12, 10.49, 45.36], [1.9, 10.63, 44.44], [1.9, 3.57, 44.39], [-1.87, 10.87, 44.07], [-4.94, 6.89, 44.09], [-1.38, 3.32, 44.07], [1.69, 7.3, 44.09], [5.43, 7.1, 43.7], [-1.62, 7.1, 43.73], [3.4, 6.92, 42.94], [-1.8, 5.07, 42.94], [-1.45, 9.13, 42.94], [-6.66, 7.28, 42.94], [0.47, 3.48, 42.86], [3.34, 3.66, 42.86], [1.81, 9.19, 42.86], [2.0, 12.06, 42.86], [-3.46, 7.27, 42.51], [-1.8, 1.88, 42.51], [0.21, 6.93, 42.5], [-1.46, 12.32, 42.5], [0.14, 8.86, 41.5], [-3.39, 5.33, 41.5], [0.14, 1.81, 41.5], [3.67, 5.34, 41.5], [0.38, 12.63, 41.5], [-0.1, 5.09, 41.5], [3.43, 8.62, 41.5], [-3.15, 9.1, 41.5], [-3.31, 3.4, 40.49], [-4.99, 8.79, 40.49], [0.06, 10.8, 40.49], [1.73, 5.41, 40.49], [6.87, 7.19, 40.14], [4.0, 7.01, 40.14], [-1.53, 8.53, 40.14], [-1.72, 5.66, 40.14], [-3.13, 10.81, 40.06], [-4.98, 5.6, 40.06], [1.72, 8.6, 40.06], [-0.12, 3.39, 40.06], [1.9, 3.57, 39.26], [1.91, 10.63, 39.26], [-1.86, 3.81, 38.92], [2.14, 6.86, 38.92], [-1.39, 10.39, 38.92], [-5.39, 7.34, 38.92], [-1.62, 7.1, 38.58], [5.43, 7.1, 38.58], [-3.65, 6.92, 37.78], [-1.8, 12.13, 37.77], [-1.45, 2.07, 37.77], [0.4, 7.28, 37.78], [0.47, 10.54, 37.7], [3.34, 10.72, 37.7], [1.81, 2.13, 37.7], [2.0, 5.01, 37.7], [3.59, 7.27, 37.34], [-1.8, 8.93, 37.34], [-6.84, 6.93, 37.34], [-1.46, 5.26, 37.34], [0.14, 1.8, 36.34], [3.67, 5.33, 36.34], [0.14, 8.86, 36.34], [-3.39, 5.34, 36.34], [0.38, 5.57, 36.34], [-0.1, 12.15, 36.34], [-3.63, 8.62, 36.34], [3.91, 9.1, 36.34], [-3.31, 10.46, 35.33], [2.07, 8.79, 35.33], [0.06, 3.74, 35.33], [-5.32, 5.41, 35.33], [-0.19, 7.19, 34.98], [-3.06, 7.01, 34.98], [5.53, 8.53, 34.98], [5.34, 5.66, 34.98], [-3.13, 3.75, 34.9], [2.08, 5.6, 34.9], [-5.34, 8.6, 34.9], [-0.12, 10.45, 34.9], [1.91, 10.62, 34.13], [1.91, 3.57, 34.12], [-1.85, 10.84, 33.77], [-4.94, 6.87, 33.78], [-1.4, 3.35, 33.8], [1.69, 7.33, 33.77], [5.42, 7.09, 33.38], [-1.62, 7.1, 33.46], [3.42, 6.95, 32.4], [-1.83, 5.09, 32.71], [-1.42, 9.11, 32.67], [-6.69, 7.24, 32.46], [0.42, 3.53, 32.62], [3.4, 3.64, 32.57], [1.79, 9.19, 32.54], [2.02, 12.07, 32.57], [-3.49, 7.31, 32.28], [-1.83, 1.87, 32.13], [0.24, 6.91, 32.28], [-1.43, 12.31, 32.07], [0.12, 8.73, 31.18], [-3.38, 5.46, 31.24], [0.16, 1.93, 31.27], [3.63, 5.21, 31.18], [0.48, 12.51, 31.19], [-0.1, 5.13, 31.24], [3.33, 8.75, 31.16], [-3.13, 9.06, 31.19], [-3.46, 3.55, 30.22], [2.02, 2.04, 30.46], [0.38, 10.68, 30.15], [1.76, 5.2, 30.34], [-1.54, 8.67, 29.92], [-1.7, 5.82, 30.06], [4.08, 4.09, 29.42], [-5.0, 6.02, 29.8], [1.65, 8.15, 29.75], [-0.31, 3.21, 29.66], [1.85, 3.57, 29.0], [2.01, 10.64, 28.79], [-1.81, 4.31, 28.68], [-1.24, 10.25, 28.64], [0.13, 8.91, 27.37], [-3.62, 5.04, 27.63]], "relaxed_positions_A": [[-0.55, 1.68, 7.26], [5.41, 7.12, 8.14], [4.13, 5.44, 7.7], [-0.07, 2.8, 9.12], [1.98, 7.12, 9.96], [5.21, 7.16, 10.39], [-3.62, 8.8, 10.55], [3.59, 5.37, 9.96], [-1.95, 10.53, 10.35], [1.87, 3.52, 10.21], [-6.78, 7.11, 11.49], [3.5, 5.2, 12.57], [-3.57, 9.02, 12.81], [1.73, 3.62, 12.73], [-1.79, 10.65, 12.73], [0.01, 9.0, 12.83], [-0.0, 12.27, 12.82], [3.53, 7.06, 13.99], [-1.63, 10.59, 15.14], [1.63, 3.53, 15.14], [0.0, 5.29, 15.23], [0.0, 1.76, 15.23], [1.63, 7.06, 15.33], [5.42, 7.06, 15.33], [3.53, 3.53, 16.48], [0.0, 8.69, 17.64], [0.0, 12.48, 17.64], [5.29, 7.06, 17.73], [1.76, 7.06, 17.73], [3.53, 5.42, 17.82], [-3.53, 8.69, 17.82], [0.0, 10.59, 18.98], [1.89, 7.06, 20.13], [5.16, 7.06, 20.13], [-3.53, 8.82, 20.23], [3.53, 5.29, 20.23], [-1.89, 10.59, 20.32], [1.89, 3.53, 20.32], [0.0, 7.06, 21.47], [3.55, 5.17, 22.68], [-3.53, 8.94, 22.65], [1.78, 3.57, 22.71], [-1.75, 10.55, 22.72], [-0.0, 1.93, 22.68], [0.02, 5.2, 22.84], [3.63, 7.1, 24.07], [-1.65, 10.55, 25.26], [1.59, 3.44, 25.08], [0.05, 5.46, 25.26], [0.02, 1.62, 24.94], [1.72, 7.13, 25.45], [5.49, 7.12, 25.46], [-3.58, 9.58, 25.88], [0.41, 5.39, 27.64], [1.38, 7.72, 27.98], [-3.96, 8.62, 27.86], [-0.55, 8.74, 7.26], [-1.65, 7.12, 8.14], [-2.92, 5.44, 7.7], [-0.07, 9.86, 9.12], [-5.08, 7.12, 9.96], [-1.85, 7.16, 10.39], [3.44, 8.8, 10.55], [-3.47, 5.37, 9.96], [-1.95, 3.47, 10.35], [1.87, 10.58, 10.21], [0.28, 7.11, 11.49], [-3.56, 5.2, 12.57], [3.48, 9.02, 12.81], [1.73, 10.67, 12.73], [-1.79, 3.6, 12.73], [0.01, 1.94, 12.83], [-0.0, 5.22, 12.82], [-3.53, 7.06, 13.99], [-1.63, 3.53, 15.14], [1.63, 10.59, 15.14], [0.0, 12.35, 15.23], [0.0, 8.82, 15.23], [-5.42, 7.06, 15.33], [-1.63, 7.06, 15.33], [3.53, 10.59, 16.48], [0.0, 1.63, 17.64], [0.0, 5.42, 17.64], [-1.76, 7.06, 17.73], [-5.29, 7.06, 17.73], [-3.53, 5.42, 17.82], [3.53, 8.69, 17.82], [0.0, 3.53, 18.98], [-5.16, 7.06, 20.13], [-1.89, 7.06, 20.13], [3.53, 8.82, 20.23], [-3.53, 5.29, 20.23], [-1.89, 3.53, 20.32], [1.89, 10.59, 20.32], [0.0, 14.12, 21.47], [-3.54, 5.17, 22.64], [3.55, 8.96, 22.65], [1.71, 10.54, 22.7], [-1.77, 3.58, 22.72], [-0.02, 8.92, 22.87], [-0.04, 12.23, 22.82], [-3.4, 7.02, 24.01], [-1.5, 3.57, 25.18], [1.54, 10.62, 25.04], [-0.0, 12.46, 25.23], [-0.01, 8.81, 25.51], [-5.38, 7.03, 25.38], [-1.63, 7.07, 25.49], [-3.56, 3.63, 26.11], [0.14, 12.29, 27.63], [-4.76, 6.42, 28.03], [3.52, 8.94, 27.66], [0.02, 0.07, 50.31], [3.76, 7.09, 50.31], [2.26, 6.75, 49.09], [-5.54, 7.48, 49.09], [-1.64, 7.11, 48.53], [5.42, 7.11, 49.03], [-3.7, 6.7, 48.36], [-1.7, 12.17, 48.01], [-1.58, 2.06, 48.01], [0.42, 7.53, 48.36], [1.88, 2.13, 47.98], [1.9, 5.03, 47.98], [3.54, 7.19, 47.46], [-1.81, 8.88, 47.52], [-6.83, 7.03, 47.46], [-1.48, 5.35, 47.52], [0.1, 1.95, 46.73], [3.68, 5.21, 46.73], [0.07, 8.81, 46.58], [-3.34, 5.41, 46.58], [0.42, 5.5, 46.62], [-0.24, 12.34, 46.54], [-3.7, 8.72, 46.62], [4.02, 8.94, 46.55], [-3.32, 10.47, 45.58], [2.02, 8.84, 45.68], [0.03, 3.75, 45.58], [-5.3, 5.38, 45.68], [-0.19, 7.15, 45.29], [-3.09, 7.07, 45.29], [-1.48, 1.49, 45.18], [5.25, 5.66, 45.17], [-3.14, 3.72, 45.33], [2.09, 5.57, 45.17], [-5.37, 8.64, 45.17], [-0.14, 10.5, 45.33], [1.89, 10.64, 44.41], [1.89, 3.58, 44.37], [-1.88, 10.88, 44.04], [-4.95, 6.9, 44.06], [-1.4, 3.33, 44.04], [1.67, 7.31, 44.06], [5.42, 7.11, 43.67], [-1.64, 7.11, 43.7], [3.39, 6.93, 42.91], [-1.82, 5.08, 42.91], [-1.46, 9.14, 42.91], [-6.67, 7.29, 42.91], [0.45, 3.49, 42.83], [3.33, 3.67, 42.83], [1.79, 9.2, 42.83], [1.99, 12.07, 42.83], [-3.48, 7.28, 42.48], [-1.81, 1.89, 42.48], [0.2, 6.94, 42.48], [-1.47, 12.33, 42.48], [0.12, 8.87, 41.47], [-3.4, 5.34, 41.47], [0.12, 1.82, 41.47], [3.65, 5.34, 41.47], [0.37, 12.64, 41.47], [-0.12, 5.1, 41.47], [3.41, 8.63, 41.47], [-3.16, 9.11, 41.47], [-3.33, 3.41, 40.47], [-5.0, 8.8, 40.47], [0.05, 10.81, 40.47], [1.72, 5.42, 40.47], [6.86, 7.2, 40.12], [3.98, 7.02, 40.11], [-1.54, 8.54, 40.11], [-1.74, 5.67, 40.11], [-3.14, 10.82, 40.04], [-4.99, 5.61, 40.04], [1.71, 8.61, 40.04], [-0.14, 3.4, 40.04], [1.89, 3.58, 39.23], [1.89, 10.64, 39.23], [-1.87, 3.82, 38.89], [2.12, 6.87, 38.89], [-1.41, 10.4, 38.89], [-5.4, 7.35, 38.89], [-1.64, 7.11, 38.55], [5.42, 7.11, 38.55], [-3.67, 6.93, 37.75], [-1.82, 12.14, 37.75], [-1.46, 2.08, 37.75], [0.39, 7.29, 37.75], [0.45, 10.55, 37.67], [3.33, 10.73, 37.67], [1.79, 2.14, 37.67], [1.99, 5.02, 37.67], [3.58, 7.28, 37.32], [-1.81, 8.94, 37.32], [-6.86, 6.94, 37.32], [-1.47, 5.27, 37.32], [0.12, 1.81, 36.31], [3.65, 5.34, 36.31], [0.12, 8.87, 36.31], [-3.4, 5.34, 36.31], [0.37, 5.58, 36.31], [-0.12, 12.16, 36.31], [-3.65, 8.63, 36.31], [3.9, 9.11, 36.31], [-3.33, 10.47, 35.31], [2.06, 8.8, 35.31], [0.05, 3.75, 35.31], [-5.34, 5.42, 35.31], [-0.2, 7.2, 34.95], [-3.08, 7.02, 34.95], [5.51, 8.54, 34.95], [5.32, 5.67, 34.95], [-3.14, 3.76, 34.88], [2.07, 5.61, 34.88], [-5.35, 8.61, 34.88], [-0.14, 10.46, 34.88], [1.89, 10.63, 34.09], [1.9, 3.58, 34.08], [-1.86, 10.85, 33.73], [-4.95, 6.89, 33.73], [-1.42, 3.37, 33.75], [1.67, 7.34, 33.73], [5.4, 7.1, 33.34], [-1.64, 7.12, 33.42], [3.41, 6.95, 32.39], [-1.86, 5.1, 32.68], [-1.41, 9.12, 32.63], [-6.7, 7.25, 32.45], [0.4, 3.53, 32.6], [3.39, 3.65, 32.56], [1.79, 9.19, 32.52], [1.99, 12.09, 32.55], [-3.5, 7.34, 32.24], [-1.85, 1.87, 32.11], [0.23, 6.9, 32.25], [-1.44, 12.33, 32.06], [0.13, 8.73, 31.14], [-3.41, 5.48, 31.19], [0.15, 1.93, 31.25], [3.61, 5.21, 31.16], [0.47, 12.51, 31.15], [-0.13, 5.13, 31.19], [3.32, 8.76, 31.12], [-3.12, 9.09, 31.11], [-3.51, 3.57, 30.21], [2.0, 2.05, 30.45], [0.37, 10.67, 30.14], [1.75, 5.18, 30.33], [-1.52, 8.62, 29.88], [-1.72, 5.8, 30.02], [4.09, 4.0, 29.51], [-5.03, 6.05, 29.78], [1.68, 8.14, 29.72], [-0.34, 3.21, 29.66], [1.82, 3.56, 28.97], [1.98, 10.64, 28.74], [-1.85, 4.28, 28.64], [-1.24, 10.21, 28.6], [0.18, 8.92, 27.37], [-3.66, 5.04, 27.63]], "largest_force_eV_per_A": 0.044}, "notes_on_the_results": {"warnings": ["ZnAl₂S₄'s bare levels, and so the dipole, are those of its partly filled plane, and may be far from a real surface's. So may the line-up, where the crystals hardly bond.", "In₂O₃'s bare levels, and so the dipole, are those of its partly filled plane, and may be far from a real surface's. So may the line-up, where the crystals hardly bond.", "The joined cell has rearranged, moving an atom of O in In₂O₃ by 1.6 Å, and another search could end elsewhere.", "The crystals have begun to react or mix, and the values include that. These atoms have lost at least half of their shortest bonds to their own crystal, and are bonded to the other: 1 O of In₂O₃ (from In to Al).", "Another arrangement ties with the reported one, so its values could have come first."], "why_null": "Values of work_of_separation_J_per_m2, interface_dipole_eV, other_endings, bare_ionisation_energy_eV and bare_electron_affinity_eV that aren't known to be sound are left out."}, "run_times": ["structure search with the learned potential PET-MAD and D3 (272 atoms): 1,638 s on 16 vCPUs (Intel Xeon).", "r²SCAN+rVV10 potentials and edges of a bulk crystal in our DFT code, 2 runs (14 to 40 atoms): 11 to 42 s each on 16 vCPUs (Intel Xeon).", "HSE06 band edges of a bulk crystal in our DFT code (14 atoms): 12 s on 16 vCPUs (AMD EPYC).", "HSE06 band edges of a bulk crystal in our DFT code (40 atoms): 15 s on 60 vCPUs (AMD EPYC).", "r²SCAN+rVV10 relaxation of a slab in our DFT code, 5 runs (112 to 272 atoms): 144 to 1,506 s each on 16 vCPUs (AMD EPYC, Intel Xeon).", "r²SCAN+rVV10 single point of a slab in our DFT code, 5 runs (112 to 272 atoms): 64 to 476 s each on 16 vCPUs (Intel Xeon).", "structure search with the learned potential PET-MAD and D3 (272 atoms): 1,288 s on 16 vCPUs (AMD EPYC).", "r²SCAN+rVV10 single point of a slab in our DFT code, 5 runs (160 to 272 atoms): 83 to 298 s each on 16 vCPUs (Intel Xeon).", "r²SCAN+rVV10 single point of a slab in our DFT code, 2 runs (112 atoms): 69 to 70 s each on 8 vCPUs (AMD EPYC, Intel Xeon).", "potentials and band edges of a bulk crystal in our DFT code, in r²SCAN+rVV10, 2 runs (14 to 40 atoms): 6 to 19 s each on 16 vCPUs (Intel Xeon).", "r²SCAN+rVV10 relaxation of a slab in our DFT code, 2 runs (272 atoms): 546 to 668 s each on 32 vCPUs (Intel Xeon).", "r²SCAN+rVV10 relaxation of a slab in our DFT code, 2 runs (112 to 160 atoms): 53 to 291 s each on 16 vCPUs (AMD EPYC, Intel Xeon).", "energies of bare slabs, with their faces cut and relaxed, in the learned potential PET-MAD with D3, 2 runs (112 to 160 atoms): 80 to 148 s each on 4 vCPUs (AMD EPYC).", "HSE06 band edges of ZnAl₂S₄, at listed points and over the zone, in our DFT code (14 atoms): 23 s on 16 vCPUs (Intel Xeon).", "HSE06 band edges of In₂O₃, at listed points and over the zone, in our DFT code (40 atoms): 23 s on 16 vCPUs (Intel Xeon)."]}